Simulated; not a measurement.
{"material": "Fd-3m ZnRh₂O₄(110) on Pbca ZnSb(010)", "family": "junctions of semiconductors and insulators", "design": {"substrate": "ZnSb", "film": "ZnRh2O4", "fit": 1}, "method": "One abrupt interface between two stoichiometric slabs in vacuum, at 0 K, with the film strained to the substrate. Indices are on the axes of each space group's standard setting. Each crystal was relaxed beforehand in r²SCAN+rVV10 in VASP. The learned potential PET-MAD ranked its faces and endings, and with D3 chose the arrangement, and but for magnetic metals and some other magnets set the film's thinning and inner displacements and each slab's far face, which DFT holds as they are. r²SCAN+rVV10 in our DFT code (PAW, 480 eV, dipole correction) relaxed up to 6 Å on each side of the interface, and the same atoms of each slab alone, for up to three pairs of endings. The values are those of the pair with the highest work of separation less the cost of its two cuts, which is the potential's less what the bare slabs gain in DFT. Band edges are those of the unstrained bulk crystals in HSE06, plus any spin–orbit shift, lined up by the atoms' potentials in each slab's middle, and followed to the interface along any field there. The spin–orbit shifts of ZnSb and ZnRh₂O₄ are from r²SCAN in VASP.", "check_against_measurements": {"summary": "The valence offsets were compared with published measurements on 103 pairs, whatever face was measured, and the conduction offsets on 40, many of them derived from measured gaps. They were 0.91 and 0.93 eV off (root mean square). Half of the valence offsets were within 0.38 eV, but 19 missed by over 1 eV, and the worst by 3.9 eV. Sorted afterwards, those with a face that is said to be made neutral by a partly filled plane, or with a warning of a field, did no better than predicting no change, and those with a gap of over 6 eV were about 1.2 eV off. The work and the dipole are unchecked. About a fifth of the library was added after this comparison: most of its magnets, ordered alloys and semimetals, every crystal of over 24 atoms, and those with Pr, Nd or a noble gas.", "properties": {"valence offset": {"bar": "missed, with a mean error in a change of 0.92 eV, against a bar of 0.35 and 1.76 for predicting no change", "least_change_taken_as_resolved": "0.95 eV"}, "conduction offset": {"bar": "missed, with a mean error in a change of 0.70 eV, against a bar of 0.35 and 1.42 for predicting no change", "least_change_taken_as_resolved": "0.95 eV"}}}, "known_limit": "Our DFT code often warns that a k-mesh, which is shifted off Γ, lacks the crystal's symmetry. For 107 bulk crystals with that warning, the HSE06 gaps were within 0.1 eV of VASP's. Its effect on the slabs is untested.", "warnings": ["Nothing tests how far the two crystals would react in time, or whether this interface could be grown. Other faces, endings or oxygen contents can give very different values."], "caution": "Some of these results are doubtful; see the notes after them.", "substrate": {"formula": "ZnSb", "space_group": "Pbca", "lattice_lengths_A": [6.194, 7.691, 8.097], "face": "(010)", "cells_in_the_ending": 1, "outer_planes_before_relaxing": "Zn₂Sb₂, Zn₂Sb₂ at 1.5 Å", "on_the_relaxed_bare_face": "each element's outermost atom lies at a depth of 0.0 Å for Sb and 0.9 Å for Zn", "hse06_gap_eV": 0.57, "r2scan_rvv10_gap_without_spin_orbit_coupling_eV": 0.43, "spin_orbit_coupling_included": true, "bare_ionisation_energy_eV": 4.56, "bare_electron_affinity_eV": 3.99}, "film": {"formula": "ZnRh2O4", "space_group": "Fd-3m", "lattice_lengths_A": [8.506, 8.506, 8.506], "face": "(110)", "cells_in_the_ending": 1, "outer_planes_before_relaxing": "RhO₂, Zn₂Rh₂O₄ at 1.5 Å, Rh₂O₄ at 3.0 Å (the cut goes through a plane of Rh₂O₄, and leaves it partly filled, with RhO₂)", "on_the_relaxed_bare_face": "each element's outermost atom lies at a depth of 0.0 Å for Rh, 0.3 Å for O and 1.9 Å for Zn", "note": "The lattice lengths are the unstrained crystal's, and the bare levels the strained film's.", "hse06_gap_eV": 2.92, "r2scan_rvv10_gap_without_spin_orbit_coupling_eV": 1.38, "spin_orbit_coupling_included": true, "bare_ionisation_energy_eV": 6.15, "bare_electron_affinity_eV": 3.23}, "fit": "1 cell of ZnRh₂O₄(110) on 1 of ZnSb(010), with [1-10] along [100], in 50.2 Å² and 160 atoms; the film is strained by +3.0% and −4.8% in the plane and +1.2% along its normal", "values": {"valence_offset_eV": -1.34, "conduction_offset_eV": 1.01, "work_of_separation_J_per_m2": 2.28, "shortest_distance_across_A": 1.98, "interface_dipole_eV": 0.25, "alignment": "straddling (type I), with the lower conduction edge in ZnSb and the higher valence edge in ZnSb"}, "standard_errors": {}, "definitions": {"valence_offset_eV": "The film's valence edge less the substrate's.", "conduction_offset_eV": "The film's conduction edge less the substrate's.", "work_of_separation_J_per_m2": "The energy to part the interface into two relaxed slabs, with the film still strained.", "shortest_distance_across_A": "The shortest distance between an atom of the substrate and one of the film.", "interface_dipole_eV": "How far joining raises the film's levels against the substrate's, from where a common vacuum level puts them."}, "search": ["the learned potential PET-MAD, with D3's dispersion, relaxed 32 placings of 3 pairs of endings, and has a work of separation of 2.34 J/m² for this one", "ZnSb ends, before relaxing and in one cell of its face, in Zn₂Sb₂, Zn₂Sb₂ at 1.5 Å", "ZnRh₂O₄ ends, before relaxing and in one cell of its face, in RhO₂, Zn₂Rh₂O₄ at 1.5 Å, Rh₂O₄ at 3.0 Å (the cut goes through a plane of Rh₂O₄, and leaves it partly filled, with RhO₂)"], "other_endings": ["in the same DFT with ZnRh₂O₄ ending in RhO₂, Zn₂Rh₂O₄ at 1.6 Å (the cut goes through a plane of Rh₂O₄, and leaves it partly filled, with RhO₂), which ranks 0.12 J/m² behind: valence offset −1.86 eV, conduction offset +0.49 eV, dipole +0.47 eV and work of separation 2.25 J/m², with a bare ionisation energy of 6.89 eV for ZnRh₂O₄ and O–Zn nearest across (its joined cell's furthest atom, of Sb, moved 1.38 Å; less sure, for a field in a slab, next to no gap in the joined cell, states deep in a bare slab's gap and a rearranged joined cell)", "in the same DFT with ZnRh₂O₄ ending in ZnRhO₂, Rh₂O₄ at 1.5 Å (the cut goes through a plane of Zn₂Rh₂O₄, and leaves it partly filled, with ZnRhO₂), which ranks 0.65 J/m² behind: valence offset −1.03 eV, conduction offset +1.32 eV, dipole +0.34 eV and work of separation 1.70 J/m², with a bare ionisation energy of 5.94 eV for ZnRh₂O₄ and O–Zn nearest across (its joined cell's furthest atom, of Zn, moved 2.73 Å; less sure, for a field in a slab, next to no gap in the joined cell, states deep in a bare slab's gap, a rearranged joined cell and a rearranged bare slab)"], "bonding": "shortest distance across 1.98 Å (O–Zn, the film's atom first); contacts within 1.17 times their covalent radii and 0.7 Å of both atoms' shortest: O–Zn 8.0 per nm² at 1.98–2.11 Å, Rh–Sb 6.0 per nm² at 2.61–2.76 Å, Rh–Zn 6.0 per nm² at 2.62–2.68 Å, Zn–Sb 4.0 per nm² at 2.67–2.78 Å", "structure": {"cell_A": [[6.194, 0.0, 0.0], [0.0, 8.097, 0.0], [0.0, 0.0, 60.48]], "symbols": "Zn Zn Sb Sb Sb Sb Zn Zn Zn Zn Sb Sb Sb Sb Zn Zn Zn Zn Sb Sb Sb Sb Zn Zn Zn Zn Sb Sb Sb Sb Zn Zn Zn Zn Sb Sb Sb Sb Zn Zn Zn Zn Sb Sb Sb Sb Zn Zn Rh O O Zn Zn Rh Rh O O O O O O Rh Rh O O Zn Zn Rh Rh O O O O O O Rh Rh O O Zn Zn Rh Rh O O O O O O Rh Rh O O Zn Zn Rh Rh O O O O O O Rh Rh O O Zn Zn Rh Rh O O O O O O Rh Rh O O Zn Zn Rh Rh O O O O O O Rh Rh O O Zn Zn Rh Rh O O O O O O Rh Rh O O Zn Zn Rh Rh O O O O O O Rh", "substrate_atoms": 48, "positions_from_the_learned_potential_A": [[2.54, 7.17, 8.02], [5.64, 4.98, 8.02], [0.86, 0.86, 7.06], [3.95, 3.2, 7.06], [5.23, 7.44, 8.64], [2.13, 4.7, 8.64], [3.18, 1.38, 8.81], [0.09, 2.67, 8.82], [0.2, 7.08, 11.01], [3.3, 5.07, 11.0], [2.18, 0.89, 11.22], [5.28, 3.17, 11.22], [3.98, 7.21, 12.47], [0.88, 4.93, 12.47], [5.95, 1.02, 12.63], [2.86, 3.02, 12.63], [2.86, 7.07, 14.86], [5.95, 5.07, 14.86], [0.88, 0.89, 15.03], [3.98, 3.16, 15.03], [5.31, 7.21, 16.31], [2.22, 4.93, 16.31], [3.34, 1.02, 16.48], [0.24, 3.02, 16.48], [0.24, 7.07, 18.71], [3.34, 5.07, 18.71], [2.22, 0.89, 18.88], [5.31, 3.16, 18.88], [3.98, 7.21, 20.16], [0.88, 4.93, 20.16], [5.95, 1.02, 20.33], [2.86, 3.02, 20.33], [2.86, 7.07, 22.56], [5.95, 5.07, 22.56], [0.88, 0.89, 22.72], [3.98, 3.16, 22.72], [5.3, 7.24, 24.01], [2.15, 4.91, 23.95], [3.38, 1.02, 24.18], [0.26, 2.96, 24.28], [6.15, 7.46, 26.45], [2.78, 4.5, 26.47], [2.22, 1.69, 26.41], [5.03, 3.05, 26.52], [3.73, 6.68, 27.93], [0.91, 5.56, 28.01], [5.26, 1.01, 28.16], [4.02, 4.13, 29.11], [3.94, 3.9, 53.42], [0.84, 5.72, 53.1], [3.94, 5.82, 53.23], [3.94, 0.46, 51.39], [0.85, 3.18, 51.58], [2.36, 5.97, 51.95], [5.52, 5.97, 51.95], [5.3, 3.89, 51.9], [5.65, 7.96, 51.8], [2.59, 3.89, 51.89], [2.24, 7.96, 51.81], [3.94, 5.99, 50.54], [0.85, 5.98, 50.53], [0.85, 8.0, 50.36], [3.95, 3.97, 50.35], [3.94, 1.95, 50.12], [0.85, 1.93, 50.13], [0.85, 5.01, 48.82], [3.95, 6.97, 48.82], [5.49, 1.94, 48.79], [2.4, 1.94, 48.79], [2.24, 8.01, 48.8], [2.58, 3.97, 48.83], [5.65, 8.02, 48.8], [5.31, 3.98, 48.82], [0.85, 1.93, 47.46], [3.94, 1.95, 47.46], [3.94, 3.97, 47.29], [0.85, 8.01, 47.29], [0.85, 6.0, 47.12], [3.94, 5.98, 47.12], [3.94, 0.91, 45.77], [0.85, 2.96, 45.77], [2.39, 5.99, 45.77], [5.49, 5.99, 45.77], [5.33, 3.97, 45.77], [5.66, 8.01, 45.77], [2.56, 3.97, 45.77], [2.22, 8.01, 45.76], [3.94, 5.98, 44.41], [0.85, 6.0, 44.41], [0.85, 8.02, 44.24], [3.94, 3.96, 44.24], [3.94, 1.95, 44.08], [0.85, 1.94, 44.07], [0.85, 4.96, 42.72], [3.95, 7.01, 42.72], [5.49, 1.94, 42.72], [2.4, 1.94, 42.72], [2.23, 8.02, 42.72], [2.56, 3.96, 42.72], [5.66, 8.02, 42.72], [5.32, 3.96, 42.72], [0.85, 1.93, 41.37], [3.94, 1.95, 41.37], [3.94, 3.97, 41.2], [0.85, 8.01, 41.2], [0.85, 6.0, 41.03], [3.94, 5.98, 41.03], [3.94, 0.91, 39.68], [0.85, 2.96, 39.68], [2.39, 5.99, 39.68], [5.49, 5.99, 39.68], [5.33, 3.97, 39.68], [5.66, 8.01, 39.68], [2.56, 3.97, 39.68], [2.22, 8.01, 39.68], [3.94, 5.98, 38.32], [0.85, 6.0, 38.32], [0.85, 8.02, 38.15], [3.94, 3.96, 38.16], [3.94, 1.95, 37.99], [0.85, 1.94, 37.98], [0.85, 4.96, 36.63], [3.95, 7.01, 36.63], [5.49, 1.94, 36.63], [2.4, 1.94, 36.63], [2.23, 8.02, 36.63], [2.56, 3.96, 36.63], [5.66, 8.02, 36.63], [5.32, 3.96, 36.63], [0.85, 1.93, 35.28], [3.94, 1.95, 35.28], [3.94, 3.97, 35.11], [0.85, 8.01, 35.11], [0.85, 6.0, 34.94], [3.94, 5.98, 34.94], [3.94, 0.91, 33.59], [0.85, 2.96, 33.59], [2.39, 5.99, 33.59], [5.49, 5.99, 33.59], [5.33, 3.97, 33.61], [5.67, 8.01, 33.59], [2.56, 3.97, 33.6], [2.22, 8.01, 33.58], [3.94, 5.98, 32.27], [0.84, 5.99, 32.25], [0.83, 8.01, 32.03], [3.95, 3.97, 32.09], [3.93, 1.95, 31.93], [0.88, 1.93, 31.92], [0.88, 4.92, 30.6], [3.93, 7.13, 30.67], [5.51, 1.97, 30.61], [2.39, 1.94, 30.54], [2.18, 8.02, 30.53], [2.59, 3.97, 30.57], [5.61, 8.06, 30.61], [5.35, 4.01, 30.62], [0.83, 1.96, 29.24], [3.98, 2.06, 29.27], [1.53, 0.09, 28.35]], "relaxed_positions_A": [[2.54, 7.17, 8.02], [5.64, 4.98, 8.02], [0.86, 0.86, 7.06], [3.95, 3.2, 7.06], [5.23, 7.44, 8.64], [2.13, 4.7, 8.64], [3.18, 1.38, 8.81], [0.09, 2.67, 8.82], [0.2, 7.08, 11.01], [3.3, 5.07, 11.0], [2.18, 0.89, 11.22], [5.28, 3.17, 11.22], [3.98, 7.21, 12.47], [0.88, 4.93, 12.47], [5.95, 1.02, 12.63], [2.86, 3.02, 12.63], [2.86, 7.07, 14.86], [5.95, 5.07, 14.86], [0.88, 0.89, 15.03], [3.98, 3.16, 15.03], [5.31, 7.21, 16.31], [2.22, 4.93, 16.31], [3.34, 1.02, 16.48], [0.24, 3.02, 16.48], [0.24, 7.07, 18.71], [3.34, 5.07, 18.71], [2.22, 0.89, 18.88], [5.31, 3.16, 18.88], [3.98, 7.21, 20.16], [0.88, 4.93, 20.16], [5.95, 1.02, 20.33], [2.86, 3.02, 20.33], [2.86, 7.07, 22.56], [5.95, 5.07, 22.56], [0.88, 0.89, 22.72], [3.98, 3.16, 22.72], [5.33, 7.24, 24.05], [2.17, 4.91, 23.98], [3.39, 1.02, 24.14], [0.22, 3.0, 24.21], [6.27, 7.52, 26.46], [2.78, 4.47, 26.52], [2.27, 1.74, 26.41], [5.11, 3.04, 26.52], [3.75, 6.63, 27.99], [0.91, 5.67, 28.11], [5.27, 0.98, 28.17], [4.04, 4.09, 29.14], [3.95, 3.86, 53.46], [0.86, 5.69, 53.14], [3.95, 5.79, 53.27], [3.95, 0.43, 51.43], [0.86, 3.15, 51.62], [2.37, 5.93, 51.99], [5.54, 5.94, 51.99], [5.32, 3.86, 51.94], [5.66, 7.92, 51.84], [2.6, 3.86, 51.93], [2.25, 7.92, 51.85], [3.96, 5.96, 50.58], [0.86, 5.95, 50.57], [0.86, 7.96, 50.4], [3.96, 3.93, 50.39], [3.95, 1.91, 50.16], [0.86, 1.89, 50.17], [0.86, 4.97, 48.86], [3.96, 6.93, 48.86], [5.5, 1.91, 48.83], [2.41, 1.9, 48.83], [2.25, 7.98, 48.84], [2.59, 3.94, 48.87], [5.67, 7.98, 48.84], [5.32, 3.94, 48.87], [0.86, 1.9, 47.5], [3.96, 1.91, 47.5], [3.95, 3.93, 47.33], [0.86, 7.98, 47.33], [0.86, 5.96, 47.16], [3.95, 5.95, 47.16], [3.95, 0.88, 45.81], [0.86, 2.93, 45.81], [2.41, 5.96, 45.81], [5.5, 5.95, 45.81], [5.34, 3.94, 45.81], [5.67, 7.97, 45.81], [2.58, 3.94, 45.81], [2.24, 7.97, 45.81], [3.95, 5.95, 44.45], [0.86, 5.96, 44.45], [0.86, 7.98, 44.28], [3.96, 3.93, 44.29], [3.96, 1.91, 44.12], [0.86, 1.9, 44.11], [0.86, 4.93, 42.76], [3.96, 6.98, 42.76], [5.5, 1.91, 42.76], [2.41, 1.9, 42.76], [2.24, 7.98, 42.76], [2.57, 3.92, 42.76], [5.67, 7.99, 42.76], [5.33, 3.92, 42.76], [0.86, 1.9, 41.41], [3.96, 1.91, 41.41], [3.95, 3.93, 41.24], [0.86, 7.98, 41.24], [0.86, 5.96, 41.07], [3.95, 5.95, 41.07], [3.95, 0.88, 39.72], [0.86, 2.93, 39.72], [2.41, 5.96, 39.72], [5.5, 5.95, 39.72], [5.34, 3.94, 39.72], [5.67, 7.97, 39.72], [2.58, 3.94, 39.72], [2.24, 7.97, 39.72], [3.95, 5.95, 38.36], [0.86, 5.96, 38.36], [0.86, 7.98, 38.19], [3.96, 3.93, 38.2], [3.96, 1.91, 38.03], [0.86, 1.9, 38.02], [0.86, 4.93, 36.67], [3.96, 6.98, 36.67], [5.5, 1.91, 36.67], [2.41, 1.9, 36.67], [2.24, 7.98, 36.67], [2.57, 3.92, 36.67], [5.67, 7.99, 36.67], [5.33, 3.92, 36.67], [0.86, 1.9, 35.32], [3.96, 1.91, 35.32], [3.95, 3.93, 35.15], [0.86, 7.98, 35.15], [0.86, 5.96, 34.98], [3.95, 5.95, 34.98], [3.95, 0.88, 33.63], [0.86, 2.93, 33.64], [2.4, 5.95, 33.64], [5.5, 5.95, 33.64], [5.34, 3.93, 33.64], [5.68, 7.98, 33.64], [2.58, 3.93, 33.63], [2.24, 7.98, 33.63], [3.95, 5.94, 32.31], [0.86, 5.96, 32.3], [0.85, 7.97, 32.08], [3.96, 3.93, 32.11], [3.96, 1.91, 31.94], [0.89, 1.9, 31.95], [0.9, 4.88, 30.66], [3.94, 7.07, 30.72], [5.53, 1.93, 30.63], [2.41, 1.9, 30.57], [2.19, 7.98, 30.6], [2.61, 3.92, 30.6], [5.61, 8.03, 30.69], [5.37, 3.96, 30.64], [0.85, 1.97, 29.28], [4.0, 1.99, 29.29], [1.63, 0.22, 28.43]], "largest_force_eV_per_A": 0.07}, "notes_on_the_results": {"warnings": ["The slab of ZnRh₂O₄ carries a field, by which its levels are put 0.27 eV higher at the interface than in its middle. The values are less sure for that.", "Alone, the slab of ZnRh₂O₄ has states deep in its gap, as a face that isn't fully reconstructed does. Its bare levels, the dipole and the work may therefore be far from a real surface's, and so may the line-up where the crystals hardly bond.", "The joined cell has next to no gap in r²SCAN, so the offsets depend on how the states there are filled.", "The joined cell has rearranged, moving an atom of Zn in ZnSb by 1.9 Å, and another search could end elsewhere.", "The comparison with measurements had no search of the whole zone, and took every spin–orbit shift from r²SCAN, so it doesn't test how the edges of ZnSb are found here."]}, "run_times": ["structure search with the learned potential PET-MAD and D3 (160 atoms): 718 s on 16 vCPUs (AMD EPYC).", "r²SCAN+rVV10 potentials and edges of a bulk crystal in our DFT code, 2 runs (14 to 16 atoms): 7 to 10 s each on 16 vCPUs (AMD EPYC).", "HSE06 band edges of a bulk crystal in our DFT code, 2 runs (14 to 16 atoms): 23 to 31 s each on 16 vCPUs (AMD EPYC, Intel Xeon).", "r²SCAN+rVV10 relaxation of a slab in our DFT code, 7 runs (48 to 160 atoms): 72 to 2,425 s each on 16 vCPUs (AMD EPYC, Intel Xeon).", "r²SCAN+rVV10 single point of a slab in our DFT code, 7 runs (48 to 160 atoms): 47 to 1,081 s each on 16 vCPUs (AMD EPYC, Intel Xeon).", "HSE06 band edges of ZnSb, at listed points and over the zone, in our DFT code (16 atoms): 21 s on 16 vCPUs (AMD EPYC).", "HSE06 band edges of ZnRh₂O₄, at listed points and over the zone, in our DFT code (14 atoms): 24 s on 16 vCPUs (Intel Xeon)."]}